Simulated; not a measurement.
{"formula": "La7Pt5In6Ge3", "space_group": "P-6", "property": "plasma frequency and Fermi velocity", "method": {"name": "r²SCAN", "program": "The DFT code and BoltzTraP2 26.3.1", "known_error": "In our tests on 28 metals, its plasma frequencies missed the measured ones by 13% in the median and were mostly too high, most of all in the magnets Fe and FeSn, at 1.7 and 2.6 times the measured."}, "notes": ["BoltzTraP2 interpolated the bands from 336 irreducible k-points. The sums over the Fermi surface are at 300 K, without spin–orbit coupling. The plasma frequency is Drude's, unscreened. All electrons are taken to have one mean free path λ, which isn't calculated. Correlations that make electrons heavier are left out."], "values": {"plasma_frequency_eV": 1.55, "rms_fermi_velocity_1e5_m_per_s": 2.16, "resistivity_times_mean_free_path_1e-16_ohm_m2": 48.8, "lowest_plasma_frequency_eV": 0.84, "highest_plasma_frequency_eV": 2.4, "resistivity_times_mean_free_path_along_best_axis_1e-16_ohm_m2": 21.0, "resistivity_times_mean_free_path_along_worst_axis_1e-16_ohm_m2": 145}, "structure": {"cell": {"a": 11.804, "c": 4.283}, "sites": [["La", "1a", 0, 0, 0], ["La", "3j", 0.0743, 0.3803, 0], ["La", "3j", 0.3791, 0.297, 0], ["Pt", "1c", "1/3", "2/3", 0], ["Pt", "1e", "2/3", "1/3", 0], ["Pt", "3k", 0.252, 0.086, 0.5], ["In", "3k", 0.1647, 0.6452, 0.5], ["In", "3k", 0.5182, 0.1672, 0.5], ["Ge", "3k", 0.0818, 0.8427, 0.5]], "relaxed_in": "r²SCAN", "starting_structure": "a guess, made by putting other elements into another crystal's structure, and relaxing or resizing it with learned potentials"}, "ground_state": {"method": "r²SCAN", "program": "dft", "energy_above_hull_meV_per_atom": 0, "magnetic_order": "none"}, "notes_on_the_results": {"notes": ["The plasma frequency is 0.84 eV in the ab plane and 2.40 along c, with a root mean square of 1.55. On their own k-mesh, these sums have 0.48 states per eV and atom at the Fermi level.", "The resistivity times λ is 145 × 10⁻¹⁶ Ω m² in the ab plane and 21.0 along c, with a harmonic mean of 48.8."]}, "run_times": {"this_property": ["r²SCAN single point with band energies, 7 runs (21 atoms, 144 k-points): from 40 s (bands at 24 k-points) to 8.3 min (bands at 320 k-points) on 16 vCPUs (Intel Xeon), summing to 27 min.", "BoltzTraP2, band interpolation and Boltzmann transport, 4 runs (21 atoms, 10 bands): from 2 s (24 irreducible k-points) to 4 s (336 irreducible k-points) on 4 vCPUs (AMD EPYC), summing to 10 s.", "Together these used 7.1 vCPU-hours."]}}